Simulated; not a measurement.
{"formula": "La4Pd12Al", "space_group": "Im-3m", "property": "plasma frequency and Fermi velocity", "method": {"name": "r²SCAN", "program": "The DFT code and BoltzTraP2 26.3.1", "known_error": "In our tests on 28 metals, its plasma frequencies missed the measured ones by 13% in the median and were mostly too high, most of all in the magnets Fe and FeSn, at 1.7 and 2.6 times the measured."}, "notes": ["BoltzTraP2 interpolated the bands from 195 irreducible k-points. The sums over the Fermi surface are at 300 K, without spin–orbit coupling. The plasma frequency is Drude's, unscreened. All electrons are taken to have one mean free path λ, which isn't calculated. Correlations that make electrons heavier are left out."], "structure": {"cell": {"a": 8.597}, "sites": [["La", "8c", 0.25, 0.25, 0.25], ["Pd", "12d", 0.25, 0, 0.5], ["Pd", "12e", 0.2871, 0, 0], ["Al", "2a", 0, 0, 0]], "relaxed_in": "r²SCAN", "starting_structure": "a guess, made by putting other elements into another crystal's structure, and relaxing or resizing it with learned potentials"}, "values": {"plasma_frequency_eV": 3.15, "rms_fermi_velocity_1e5_m_per_s": 5.65, "resistivity_times_mean_free_path_1e-16_ohm_m2": 33.8}, "ground_state": {"method": "r²SCAN", "program": "dft", "energy_above_hull_meV_per_atom": 0, "magnetic_order": "none"}, "notes_on_the_results": {"notes": ["On their own k-mesh, these sums have 0.22 states per eV and atom at the Fermi level."]}, "run_times": {"this_property": ["r²SCAN single point with band energies (17 atoms, 6×6×6 k-mesh, bands at 20 k-points): 28 s on 4 vCPUs (AMD EPYC).", "r²SCAN single point with band energies, 6 runs (17 atoms, 6×6×6 k-mesh): from 10 s (bands at 35 k-points) to 42 s (bands at 320 k-points) on 16 vCPUs (AMD EPYC), summing to 3.0 min.", "BoltzTraP2, band interpolation and Boltzmann transport, 4 runs (17 atoms): from 6 s (4 bands, 20 irreducible k-points) to 10 s (7 bands, 195 irreducible k-points) on 4 vCPUs (AMD EPYC), summing to 33 s.", "Together these used 52 vCPU-minutes."]}}